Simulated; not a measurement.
{"material": "Fm-3m ErSb(100) on Fm-3m SrPo(100)", "family": "metals on semiconductors and insulators", "design": {"substrate": "SrPo", "film": "ErSb", "fit": 1}, "method": "One abrupt interface between two stoichiometric slabs in vacuum, at 0 K, with the film strained to the substrate. Indices are on the axes of each space group's standard setting. Each crystal was relaxed beforehand in r²SCAN+rVV10 in VASP. The learned potential PET-MAD ranked its faces and endings, and with D3 chose the arrangement, and but for magnetic metals and some other magnets set the film's thinning and inner displacements and each slab's far face, which DFT holds as they are. r²SCAN+rVV10 in our DFT code (PAW, 480 eV, dipole correction) relaxed up to 6 Å on each side of the interface, and the same atoms of each slab alone, for up to three pairs of endings. The values are those of the pair with the highest work of separation less the cost of its two cuts, which is the potential's less what the bare slabs gain in DFT. Band edges are those of the unstrained bulk crystals in HSE06, plus any spin–orbit shift, lined up by the atoms' potentials in each slab's middle, and followed to the interface along any field there. The spin–orbit shifts of SrPo are HSE06's own, on that build. They're how far the whole zone's edges move, against the mean potential, when the coupling is turned on.", "check_against_measurements": {"summary": "The barriers were compared with published measurements on 249 pairs, whatever face was measured and with a pair's two barriers related by its measured gap, and were 0.45 eV off for electrons and 0.53 for holes (root mean square), with the largest misses on wide gaps. Their differences between two substrates under one metal beat predicting none, though for electrons only narrowly without the gaps of over 5 eV, but those between two metals on one substrate didn't: they were 0.44 eV off against 0.38, though 70% of those measured at 0.2 eV or more had the right sign. The works were compared with those of 62 pairs, mostly from liquid drops on ceramics or glass and then raised by 28% (the median by which the solid metals' calculated surface energies exceed their liquids' measured surface tensions), and were 0.76 J/m² too high on average, most of all on nitrides, SiC and diamond, and their differences were worse than predicting none (1.04 against 0.54 J/m²). The dipole is unchecked. Where two metals' barriers were calculated to differ by 0.65 eV or more, the measured difference was typically a third of that, so a ranking of metals is the calculation's, and may not hold in real contacts. The 25 electron barriers that were calculated at 0.6 eV or less, with 1.5 eV or more for holes, were 0.5 eV too low on average. About a fifth of the library was added after this comparison: most of its magnets, ordered alloys and semimetals, every crystal of over 24 atoms, and those with Pr, Nd or a noble gas. Eleven electron barriers with those metals, seven of them Cr's, were then 0.77 eV off, or 0.43 without Cr on BN, which was 2.2 eV too low. Three more were stopped unfinished.", "properties": {"electron barrier": {"bar": "missed, with an error in a change of substrate of 0.63 eV, against a bar of 0.40 and 1.31 for predicting no change", "least_change_taken_as_resolved": "0.65 eV"}, "hole barrier": {"bar": "missed, with an error in a change of substrate of 0.80 eV, against a bar of 0.40 and 1.71 for predicting no change", "least_change_taken_as_resolved": "0.8 eV"}}, "failed": {"a barrier's change between two metals on one substrate": "an error of 0.44 eV, against a bar of 0.40 and 0.38 for predicting no change", "work of separation": "an error in a change of 1.04 J/m², against a bar of 0.45 and 0.54 for predicting no change"}}, "known_limit": "Against measurements of liquid metals on crystals with a gap, this method's works of separation did worse than predicting no change. They are those of ideal, clean faces, and can be many times the measured ones, above all on diamond, SiC and nitrides. Where our DFT code holds a lanthanide's 4f shell in the core, it uses pslibrary's PAW files with an added f projector. That projector was set by agreement with VASP, so a repeat in VASP isn't wholly independent. Our DFT code often warns that a k-mesh, which is shifted off Γ, lacks the crystal's symmetry. For 107 bulk crystals with that warning, the HSE06 gaps were within 0.1 eV of VASP's. Its effect on the slabs is untested.", "warnings": ["The 4f electrons of Er are held in the core, as for a trivalent atom, by pslibrary's PAW files with an added f projector that was set by agreement with VASP.", "Nothing tests how far the two crystals would react in time, or whether this interface could be grown. Other faces, endings or oxygen contents can give very different values."], "caution": "Some of these results are doubtful; see the notes after them.", "substrate": {"formula": "SrPo", "space_group": "Fm-3m", "lattice_lengths_A": [6.816, 6.816, 6.816], "face": "(100)", "cells_in_the_ending": 1, "outer_planes_before_relaxing": "SrPo, SrPo at 3.4 Å", "on_the_relaxed_bare_face": "each element's outermost atom lies at a depth of 0.0 Å for Po and 0.2 Å for Sr", "hse06_gap_eV": 1.37, "r2scan_rvv10_gap_without_spin_orbit_coupling_eV": 1.92, "spin_orbit_coupling_included": true, "bare_ionisation_energy_eV": 3.87, "bare_electron_affinity_eV": 2.5}, "film": {"formula": "ErSb", "space_group": "Fm-3m", "lattice_lengths_A": [6.12, 6.12, 6.12], "face": "(100)", "cells_in_the_ending": 1, "outer_planes_before_relaxing": "ErSb, ErSb at 3.1 Å", "on_the_relaxed_bare_face": "each element's outermost atom lies at a depth of 0.0 Å for Sb and 0.3 Å for Er", "note": "The lattice lengths are the unstrained crystal's, and the bare levels the strained film's.", "bare_work_function_eV": 4.14}, "fit": "5 cells of ErSb(100) on 4 of SrPo(100), with [031] along [011], in 92.9 Å² and 88 atoms; the film is strained by −0.4% and −0.4% in the plane and +0.3% along its normal", "values": {"electron_barrier_eV": 1.23, "hole_barrier_eV": 0.14, "work_of_separation_J_per_m2": 0.45, "shortest_distance_across_A": 3.38, "interface_dipole_eV": 0.41}, "standard_errors": {}, "definitions": {"electron_barrier_eV": "The substrate's conduction edge less the Fermi level.", "hole_barrier_eV": "The Fermi level less the substrate's valence edge.", "work_of_separation_J_per_m2": "The energy to part the interface into two relaxed slabs, with the film still strained.", "shortest_distance_across_A": "The shortest distance between an atom of the substrate and one of the film.", "interface_dipole_eV": "How far joining raises the film's levels against the substrate's, from where a common vacuum level puts them."}, "search": ["the learned potential PET-MAD, with D3's dispersion, relaxed 32 placings, and has a work of separation of 0.44 J/m² for this one", "SrPo ends, before relaxing and in one cell of its face, in SrPo, SrPo at 3.4 Å", "ErSb ends, before relaxing and in one cell of its face, in ErSb, ErSb at 3.1 Å", "the potential has no spin, and was given Y in place of Er"], "other_endings": [], "bonding": "shortest distance across 3.38 Å (Sb–Sr, the film's atom first); contacts within 1.17 times their covalent radii and 0.7 Å of both atoms' shortest: Sb–Sr 1.1 per nm² at 3.38 Å, Er–Po 4.3 per nm² at 3.67–3.69 Å, Er–Sr 5.4 per nm² at 3.86–4.12 Å", "structure": {"cell_A": [[9.639, 0.0, 0.0], [0.0, 9.639, 0.0], [0.0, 0.0, 43.2]], "symbols": "Sr Po Sr Po Sr Po Sr Po Sr Po Sr Po Sr Po Sr Po Sr Po Sr Po Sr Po Sr Po Sr Po Sr Po Sr Po Sr Po Sr Po Sr Po Sr Po Sr Po Sr Po Sr Po Sr Po Sr Po Er Sb Er Sb Er Sb Er Sb Er Sb Er Sb Er Sb Er Sb Er Sb Er Sb Er Sb Er Sb Er Sb Er Sb Er Sb Er Sb Er Sb Er Sb Er Sb Er Sb", "substrate_atoms": 48, "positions_from_the_learned_potential_A": [[2.4, 2.42, 6.79], [9.63, 4.83, 6.67], [9.64, 0.01, 10.08], [2.41, 2.41, 10.11], [2.41, 2.41, 13.48], [4.82, -0.0, 13.48], [0.0, 0.0, 16.88], [2.41, 2.41, 16.88], [2.45, 2.4, 20.28], [0.01, 9.63, 20.27], [0.03, 9.63, 23.57], [2.55, 2.34, 23.65], [2.4, 7.24, 6.79], [9.63, 0.01, 6.67], [9.64, 4.83, 10.08], [2.41, 7.23, 10.11], [2.41, 7.23, 13.48], [4.82, 4.82, 13.48], [-0.0, 4.82, 16.88], [2.41, 7.23, 16.88], [2.42, 7.19, 20.28], [0.01, 4.81, 20.26], [0.01, 4.81, 23.66], [2.37, 7.09, 23.65], [7.22, 2.42, 6.79], [4.81, 4.83, 6.67], [4.82, 0.01, 10.08], [7.22, 2.41, 10.11], [7.23, 2.41, 13.48], [9.64, -0.0, 13.48], [4.82, -0.0, 16.88], [7.23, 2.41, 16.88], [7.24, 2.43, 20.28], [4.83, 9.63, 20.27], [4.84, 9.63, 23.66], [7.3, 2.52, 23.66], [7.22, 7.24, 6.79], [4.81, 0.01, 6.67], [4.82, 4.83, 10.08], [7.22, 7.23, 10.11], [7.23, 7.23, 13.48], [9.64, 4.82, 13.48], [4.82, 4.82, 16.88], [7.23, 7.23, 16.88], [7.21, 7.23, 20.28], [4.83, 4.81, 20.23], [4.84, 4.82, 23.6], [7.12, 7.28, 23.66], [8.67, 6.74, 36.26], [9.63, 9.63, 36.53], [9.63, 9.63, 33.35], [8.67, 6.74, 33.26], [8.68, 6.71, 30.17], [9.64, 9.64, 30.37], [9.63, 9.64, 27.48], [8.75, 6.72, 27.04], [0.96, 2.88, 36.26], [1.92, 5.77, 36.53], [1.92, 5.77, 33.35], [0.96, 2.88, 33.26], [0.96, 2.92, 30.17], [1.95, 5.8, 30.24], [1.96, 5.85, 27.16], [0.88, 2.92, 27.03], [4.81, 4.81, 36.26], [5.78, 7.7, 36.53], [5.78, 7.7, 33.35], [4.82, 4.81, 33.26], [4.82, 4.81, 30.14], [5.79, 7.69, 30.23], [5.85, 7.67, 27.16], [4.82, 4.82, 26.97], [6.74, 0.96, 36.26], [7.71, 3.85, 36.53], [7.71, 3.85, 33.35], [6.74, 0.96, 33.26], [6.71, 0.95, 30.17], [7.69, 3.84, 30.23], [7.67, 3.78, 27.16], [6.71, 0.88, 27.03], [2.88, 8.67, 36.26], [3.85, 1.92, 36.53], [3.85, 1.92, 33.35], [2.89, 8.67, 33.26], [2.92, 8.68, 30.17], [3.84, 1.94, 30.23], [3.77, 1.97, 27.15], [2.92, 8.75, 27.03]], "relaxed_positions_A": [[2.4, 2.42, 6.79], [9.63, 4.83, 6.67], [9.64, 0.01, 10.08], [2.41, 2.41, 10.11], [2.41, 2.41, 13.48], [4.82, 0.0, 13.48], [0.0, 0.0, 16.88], [2.41, 2.41, 16.88], [2.45, 2.41, 20.3], [0.01, 9.63, 20.3], [0.02, 9.63, 23.62], [2.56, 2.34, 23.72], [2.4, 7.24, 6.79], [9.63, 0.01, 6.67], [9.64, 4.83, 10.08], [2.41, 7.23, 10.11], [2.41, 7.23, 13.48], [4.82, 4.82, 13.48], [0.0, 4.82, 16.88], [2.41, 7.23, 16.88], [2.42, 7.2, 20.3], [0.01, 4.81, 20.3], [0.02, 4.81, 23.71], [2.36, 7.09, 23.71], [7.22, 2.42, 6.79], [4.81, 4.83, 6.67], [4.82, 0.01, 10.08], [7.22, 2.41, 10.11], [7.23, 2.41, 13.48], [9.64, 0.0, 13.48], [4.82, 0.0, 16.88], [7.23, 2.41, 16.88], [7.24, 2.43, 20.3], [4.83, 9.63, 20.3], [4.84, 9.63, 23.71], [7.31, 2.53, 23.71], [7.22, 7.24, 6.79], [4.81, 0.01, 6.67], [4.82, 4.83, 10.08], [7.22, 7.23, 10.11], [7.23, 7.23, 13.48], [9.64, 4.82, 13.48], [4.82, 4.82, 16.88], [7.23, 7.23, 16.88], [7.22, 7.22, 20.3], [4.83, 4.81, 20.25], [4.84, 4.81, 23.63], [7.12, 7.28, 23.71], [8.68, 6.74, 36.21], [9.65, 9.63, 36.49], [9.65, 9.63, 33.3], [8.68, 6.74, 33.22], [8.69, 6.7, 30.17], [9.65, 9.63, 30.33], [9.65, 9.63, 27.48], [8.77, 6.71, 27.07], [0.97, 2.88, 36.21], [1.93, 5.78, 36.49], [1.93, 5.77, 33.3], [0.97, 2.88, 33.22], [0.96, 2.92, 30.17], [1.96, 5.79, 30.21], [1.98, 5.86, 27.16], [0.89, 2.92, 27.07], [4.82, 4.81, 36.21], [5.79, 7.7, 36.49], [5.79, 7.7, 33.3], [4.83, 4.81, 33.22], [4.83, 4.81, 30.14], [5.81, 7.68, 30.21], [5.88, 7.66, 27.17], [4.83, 4.81, 27.01], [6.75, 0.96, 36.21], [7.72, 3.85, 36.49], [7.72, 3.85, 33.3], [6.75, 0.96, 33.22], [6.72, 0.95, 30.17], [7.7, 3.83, 30.21], [7.67, 3.76, 27.16], [6.72, 0.88, 27.07], [2.9, 8.67, 36.21], [3.86, 1.92, 36.49], [3.86, 1.92, 33.3], [2.9, 8.67, 33.22], [2.94, 8.68, 30.17], [3.85, 1.94, 30.21], [3.78, 1.97, 27.16], [2.93, 8.75, 27.07]], "largest_force_eV_per_A": 0.037}, "notes_on_the_results": {"warnings": ["ErSb has few states at its Fermi level, which its faces, strain or doping can therefore move, and it's calculated without spin–orbit coupling.", "The comparison with measurements had no search of the whole zone, and took every spin–orbit shift from r²SCAN, so it doesn't test how the edges of SrPo are found here."]}, "run_times": ["structure search with the learned potential PET-MAD and D3 (88 atoms): 82 s on 16 vCPUs (AMD EPYC).", "r²SCAN+rVV10 potentials and edges of a bulk crystal in our DFT code (2 atoms): 3 s on 16 vCPUs (AMD EPYC).", "HSE06 band edges of a bulk crystal in our DFT code (2 atoms): 10 s on 16 vCPUs (AMD EPYC).", "r²SCAN+rVV10 relaxation of a slab in our DFT code, 2 runs (48 to 88 atoms): 170 to 1,441 s each on 16 vCPUs (AMD EPYC, Intel Xeon).", "r²SCAN+rVV10 single point of a slab in our DFT code (88 atoms): 1,505 s on 60 vCPUs (Intel Xeon).", "r²SCAN+rVV10 single point of a slab in our DFT code (48 atoms): 767 s on 16 vCPUs (AMD EPYC).", "r²SCAN+rVV10 relaxation of a slab in our DFT code (40 atoms): 33 s on 16 vCPUs (AMD EPYC).", "r²SCAN+rVV10 single point of a slab in our DFT code (40 atoms): 161 s on 16 vCPUs (AMD EPYC).", "HSE06 band edges of SrPo, at listed points and over the zone, in our DFT code (2 atoms): 10 s on 16 vCPUs (Intel Xeon).", "HSE06 band edges of SrPo over the zone, without and with spin–orbit coupling, each started from r²SCAN, in our DFT code (2 atoms): 54 s on 16 vCPUs (Intel Xeon)."]}